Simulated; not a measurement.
{"formula": "Ra2TeSe2", "space_group": "I4/mmm", "property": "band gap", "method": {"name": "HSE06, without phonons or spin–orbit coupling, but for the values that name the coupling", "program": "dft", "known_error": "In our tests on 150 semiconductors to which it gave 1 to 4 eV, HSE06 missed the measured gap by 0.3 eV on average, and was up to about 1 eV too narrow in ionic ones."}, "notes": ["HSE06's band edges were sought on its k-mesh, at points where the ground state's bands lie at or near their edges, and where its own levels pointed to a narrower gap. So a place that symmetry doesn't fix is usually taken from those bands, and is only rough.", "The change that spin–orbit coupling makes to the gap is from HSE06 made self-consistent with it.", "In our tests on 16 gaps under 4 eV, HSE06 with the coupling was 0.2 eV narrower than measured on average, and it can be 1 eV narrower in an ionic crystal.", "Coordinates of k are in the reciprocal axes of the conventional cell.", "The remaining notes are on the crystal's structure and ground state.", "Nearly all the compounds of Ra from which the hull is built are copies of like elements' compounds, so a missing competing phase is likelier than usual."], "values": {"band_gap_eV": 2.05, "gap_type": "indirect", "valence_top_at": "near k = (0.4, 0, 0)", "conduction_bottom_at": "zone-boundary point k = (0, 0, 1)", "least_direct_gap_eV": 2.56, "least_direct_gap_at": "near k = (0, 0, 0.67)", "band_gap_with_spin_orbit_eV": 1.89, "least_direct_gap_with_spin_orbit_eV": 2.37}, "structure": {"cell": {"a": 4.655, "c": 16.801}, "sites": [["Ra", "4e", 0, 0, 0.3683], ["Te", "2a", 0, 0, 0], ["Se", "4e", 0, 0, 0.1701]], "relaxed_in": "r²SCAN+rVV10", "starting_structure": "a guess, made by putting other elements into another crystal's structure, with its cell estimated from like compounds, by learned potentials and a fit to DFT's volumes"}, "ground_state": {"method": "r²SCAN+rVV10", "program": "dft", "energy_above_hull_meV_per_atom": 3, "band_gap_eV": 1.61, "band_gap_with_spin_orbit_eV": 1.47, "magnetic_order": "none"}, "run_times": {"this_property": ["HSE06 single point with band energies, 2 runs (5 atoms): 10 s (25 k-points, bands at 2 k-points) and 19 s (75 k-points, bands at 5 k-points) on 16 vCPUs (Intel Xeon).", "HSE06+SOC single point with band energies (5 atoms, 25 k-points, bands at 2 k-points): 3.5 min on 32 vCPUs (Intel Xeon).", "Together these used 2.0 vCPU-hours."]}}